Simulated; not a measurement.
{"formula": "Y2ZnGa3", "space_group": "Fmmm", "property": "plasma frequency and Fermi velocity", "method": {"name": "r²SCAN", "program": "The DFT code and BoltzTraP2 26.3.1", "known_error": "In our tests on 28 metals, its plasma frequencies missed the measured ones by 13% in the median and were mostly too high, most of all in the magnets Fe and FeSn, at 1.7 and 2.6 times the measured."}, "notes": ["BoltzTraP2 interpolated the bands from 1045 irreducible k-points. The sums over the Fermi surface are at 300 K, without spin–orbit coupling. The plasma frequency is Drude's, unscreened. All electrons are taken to have one mean free path λ, which isn't calculated. Correlations that make electrons heavier are left out."], "values": {"plasma_frequency_eV": 4.13, "rms_fermi_velocity_1e5_m_per_s": 5.21, "resistivity_times_mean_free_path_1e-16_ohm_m2": 15.9, "lowest_plasma_frequency_eV": 3.82, "highest_plasma_frequency_eV": 4.39, "resistivity_times_mean_free_path_along_best_axis_1e-16_ohm_m2": 13.5, "resistivity_times_mean_free_path_along_worst_axis_1e-16_ohm_m2": 19.5}, "structure": {"cell": {"a": 7.553, "b": 8.608, "c": 14.914}, "sites": [["Y", "8f", 0.25, 0.25, 0.25], ["Y", "8g", 0.2508, 0, 0], ["Zn", "8i", 0, 0, 0.1668], ["Ga", "8i", 0, 0, 0.3323], ["Ga", "16m", 0, 0.2487, 0.0838]], "relaxed_in": "r²SCAN", "starting_structure": "a guess, made by putting other elements into a known structure and scaling its cell"}, "ground_state": {"method": "r²SCAN", "program": "dft", "energy_above_hull_meV_per_atom": 25, "magnetic_order": "none"}, "notes_on_the_results": {"notes": ["The plasma frequency is 4.39 eV along a, 4.16 along b and 3.82 along c, with a root mean square of 4.13. On their own k-mesh, these sums have 0.49 states per eV and atom at the Fermi level.", "The resistivity times λ is 13.5 × 10⁻¹⁶ Ω m² along a, 15.8 along b and 19.5 along c, with a harmonic mean of 15.9."]}, "run_times": {"this_property": ["r²SCAN single point with band energies, 7 runs (12 atoms, 192 k-points): from 20 s (bands at 62 k-points) to 57 s (bands at 1,045 k-points) on 16 vCPUs (Intel Xeon), summing to 3.8 min.", "BoltzTraP2, band interpolation and Boltzmann transport, 4 runs (12 atoms, 7 bands): from 7 s (62 irreducible k-points) to 13 s (1,045 irreducible k-points) on 4 vCPUs (AMD EPYC), summing to 38 s.", "Together these used 64 vCPU-minutes."]}}